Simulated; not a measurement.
{"formula": "Ba3CaRuO6", "space_group": "R-3c", "property": "magnetic ground state among collinear orders", "method": {"name": "r²SCAN", "program": "dft", "known_error": "On insulators without a U in our tests, it told rightly whether a magnet has a net moment or is an antiferromagnet in 124 of 135, missed measured ordered moments by 0.4 μB on average, and gave an order to 9 of 22 that really have none. Its competing phases and elements may have used one too. Put on one zero, their energies agreed within 0.13 meV per atom in nine of ten, but about one magnetic run in fifty ended in another state."}, "notes": ["The moments are spins alone, and a site's is that within a sphere whose radius is about 0.4 of its atom's shortest bond. That holds only a third to three quarters of a 4d or 5d ion's spin."], "caution": "Some of these results are doubtful; see the notes after them.", "structure": {"cell": {"a": 10.308, "c": 11.613}, "sites": [["Ba", "18e", 0.361, 0, 0.25], ["Ca", "6a", 0, 0, 0.25], ["Ru", "6b", 0, 0, 0], ["O", "36f", 0.0198, 0.1686, 0.3956]], "relaxed_in": "r²SCAN", "starting_structure": "a guess, made by putting other elements into another crystal's structure, and relaxing or resizing it with learned potentials"}, "values": {"magnetic_order": "antiferromagnetic", "kind_of_order_is_decided_in_this_method": true, "net_moment_μB_per_formula_unit": 0.0, "site_moments_μB": {"Ru": [1.17, -1.17], "O": [0.06, -0.06]}, "list_of_orders": [{"order": "the ground state's order (spins opposed in all of the Ru–Ru pairs at 5.81 Å, all at 6.26 Å and none at 7.10 Å)", "energy_meV_per_magnetic_atom": -2.6}, {"order": "spins opposed in all of the Ru–Ru pairs at 5.81 Å, 1/3 at 6.26 Å and 2/3 at 7.10 Å", "energy_meV_per_magnetic_atom": -2.3}, {"order": "spins opposed in half of the Ru–Ru pairs at 5.81 Å, half at 6.26 Å and all at 7.10 Å", "energy_meV_per_magnetic_atom": -2.0}, {"order": "spins opposed in half of the Ru–Ru pairs at 5.81 Å, half at 6.26 Å and 1/3 at 7.10 Å", "energy_meV_per_magnetic_atom": -1.6}, {"order": "parallel spins", "energy_meV_per_magnetic_atom": 0}]}, "ground_state": {"method": "r²SCAN", "program": "dft", "energy_above_hull_meV_per_atom": 0}, "notes_on_the_results": {"notes": ["By their coarse meshes of k-points, the list's energies can be several meV off.", "Spins are opposed in all of the Ru–Ru pairs at 5.81 Å and in all at 6.26 Å. The spins form alternating (101) layers, 3.5 Å apart.", "This is the lowest state found from seven collinear starts. The list's distances and energies, per Ru, are from rougher runs with fewer k-points, on the structure relaxed from parallel spins. With the full k-points, and relaxed only where that promised a gain, this state lies 2.6 meV per Ru below parallel spins. Relaxing this order promised next to no gain, so its structure is the one to which the parallel start relaxed. The list leaves out further states, from −1.3 up. In the list, the state at 0 is a metal.", "Without a U, the gap in r²SCAN of a compound with moments on an open d shell can be several times too narrow.", "The ground state leaves out spin–orbit coupling, which is strong on Ru, and can change or remove the moments, and with them the order and any gap."]}}